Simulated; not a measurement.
{"formula": "LaAu2InSn", "space_group": "P4/nmm", "property": "orbital make-up of the electronic states", "method": {"name": "r²SCAN, with Löwdin's projections of the states", "program": "our DFT code", "known_error": "In our tests on 61 crystals, our DFT code and VASP agreed within 0.05 eV on a centre and 1 point on a share nine times in ten, but another choice of orbitals often changes a share by 10 to 60% of itself, and typically moves a centre by 0.1 eV, or by 0.3 for an early metal's d and 0.7 for a metal's p."}, "notes": ["Our DFT code projects the states on free atoms' orbitals, made orthogonal by Löwdin's method, and our own script averages over energy, so counts and shares are approximate.", "A shell's centre is the mean energy of the middle 80% of its filled states, over all its element's atoms, and its marks are the means around their 10% and 90% points. Its count includes its share of the bonds, so a formally empty shell has one too.", "Energies are from the Fermi level, and states are counted down to −12 eV, or −17 for La 5d, In 5s, In 5p, Sn 5s and Sn 5p. A shell may have gaps between its marks, so its centre is a mean and needn't be a level. Weight in a distant band can pull a mark far out, and the centre too.", "Densities of states are of both spins, and are converged to about 5%, except beside narrow peaks and in dips. Those at the Fermi level are averaged over about 0.1 eV, so beside a steep edge they take in its tail.", "The rest of the states lies in shells that aren't named, such as most elements' outer s, or in no orbital, as between the atoms. Most metals' empty p shells aren't projected on, so their neighbours' counts and shares take in part of that weight.", "The d shell of La is wide enough to take in part of the neighbours' states, so its weight in the filled states and at the Fermi level can be too high.", "The f shell of La is empty in the free atom, so its count is mixed in from other states, and its weight in the filled states and at the Fermi level depends much on the projection.", "These states are calculated without spin–orbit coupling, which would split Au 5d, In 5p and Sn 5p."], "values": {"filled_shells": {"La 5d": {"electrons_per_atom": 2.1, "centre_eV": -2.21, "lower_mark_eV": -6.8, "upper_mark_eV": -0.3}, "La 4f": {"electrons_per_atom": 0.2, "centre_eV": -1.62, "lower_mark_eV": -5.3, "upper_mark_eV": -0.2}, "Au 5d": {"electrons_per_atom": 9.6, "centre_eV": -5.05, "lower_mark_eV": -6.0, "upper_mark_eV": -3.8}, "In 5s": {"electrons_per_atom": 1.2, "centre_eV": -5.79, "lower_mark_eV": -8.6, "upper_mark_eV": -1.8}, "In 5p": {"electrons_per_atom": 2.3, "centre_eV": -3.03, "lower_mark_eV": -7.1, "upper_mark_eV": -0.5}, "Sn 5s": {"electrons_per_atom": 1.5, "centre_eV": -7.82, "lower_mark_eV": -9.6, "upper_mark_eV": -2.3}, "Sn 5p": {"electrons_per_atom": 3.0, "centre_eV": -3.14, "lower_mark_eV": -6.1, "upper_mark_eV": -0.6}}, "states_at_the_fermi_level_per_eV_per_atom": 0.36, "mean_states_per_eV_per_atom_in_ranges_from_the_fermi_level": {"−1.5 to 0 eV": 0.51, "−0.3 to 0 eV": 0.4, "0 to 0.3 eV": 0.33, "0 to 1.5 eV": 0.44}, "shares_at_the_fermi_level_percent": {"La 5d": 37, "Sn 5p": 18, "In 5p": 17, "Au 5d": 8, "La 4f": 6, "In 5s": 2, "Sn 5s": 1, "the rest": 10}, "states_at_the_fermi_level_per_eV_per_atom_of_its_element": {"La 5d": 0.65, "La 4f": 0.11, "Au 5d": 0.075, "In 5s": 0.037, "In 5p": 0.3, "Sn 5s": 0.025, "Sn 5p": 0.33}}, "structure": {"origin_choice": 2, "cell": {"a": 4.612, "c": 11.358}, "sites": [["La", "2c", 0.25, 0.25, 0.2366], ["Au", "2a", 0.75, 0.25, 0], ["Au", "2c", 0.25, 0.25, 0.6357], ["In", "2b", 0.75, 0.25, 0.5], ["Sn", "2c", 0.25, 0.25, 0.8676]], "relaxed_in": "r²SCAN", "starting_structure": "a guess, made by putting other elements into a known structure and scaling its cell"}, "ground_state": {"method": "r²SCAN", "program": "our DFT code", "energy_above_hull_meV_per_atom": 0, "magnetic_order": "none"}, "notes_on_the_results": {"notes": ["Within 1.5 eV of the Fermi level the density of states, per eV and atom and averaged over about 0.1 eV, is highest (2.01) at the upper end of that range. Within 1.5 eV of the Fermi level it is lowest (0.25) at +0.90 eV."]}, "run_times": {"this_property": ["Our DFT code, r²SCAN single point with density of states (10 atoms, 192 k-points, 1,176-point k-mesh for the density of states): 13 s on 16 vCPUs (AMD EPYC)."]}}